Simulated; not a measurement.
{"property": "energy of slip along a plane", "host": "InAs", "host_structure": "zinc-blende", "slip": "slip by 1/2[1 -1 0] on (1 1 1), in the shuffle set", "condition": "−3% of normal strain", "series": ["The slip by 1/2[1 -1 0] on (1 1 1), in the shuffle set in zinc-blende InAs, by normal strain"], "definition": "It's the generalised stacking-fault energy: the excess over the perfect crystal, for each unit of area, as the crystal above a plane slips on that below. Its highest value is the unstable fault energy, and isn't a dislocation's Peierls barrier. On the straight path the atoms and the cell relax only along the normal. Its second half mirrors its first. On the free path they also relax sideways, at right angles to the vector. No atom relaxes along the vector, and the plane keeps its smallest cell, so a lower route may exist. The strain lies along the normal, with the plane's lattice held. Every functional's energy is at r²SCAN's constant normal stress, and counts the work done against that, which is most of the strain's effect, so their agreement on it says little.", "method": "r²SCAN, with plane waves and PAW, in a leaning periodic cell of 12 atoms with no vacuum, and one slip plane in its 21 Å. The learned potential PET-MAD mapped 165 shifts, up to 1.5 Å to either side of the straight path, in the unstrained neutral crystal. Its lowest route gave the free path's starts. The plane waves faded out smoothly about a cutoff of 390 eV, with Gaussian smearing of 0.05 eV, and energies are taken to zero width. It was relaxed on 6×6×1 (generalised) k-points, and its energy is on 11×11×1 (generalised). The DFT code's search for lower electronic states ran on each final structure, and included magnetic ones. HSE06, PBEsol and LDA repeated the highest points as single points on r²SCAN's structures, at 300, 300 and 300 eV. The structures were scaled by 0.996 for PBEsol and 0.986 for LDA, which brings the pure host to that functional's own volume. HSE06 took the coarser mesh, and its energies add r²SCAN's change from that to the finer one. There is no spin–orbit coupling, and no vibration or temperature. Neighbours are listed out to 3.23 Å, or to 1.22 times the nearest one's distance if that is more.", "known_errors": "The energy of slip hasn't been checked against measurements. Cells half as long again moved six curves' tops by 0.3% on average. A search on a wider grid, with about four times the points, found no lower unbroken path for any of 20 curves drawn at random. The effect of strain or of carriers hasn't been checked against measurements.", "doubts": ["Some of these results are doubtful; see the notes after them."], "geometry_r2SCAN": {"vector_in_the_printed_cells_ang": [2.16, -3.741, 0.0], "its_length_ang": 4.32, "gap_between_the_atomic_planes_ang": 2.604}, "straight_path": {"highest_energy_mJ_per_m2": {"r2SCAN": 861, "HSE06": 893, "PBEsol": 724, "LDA": 754}, "agreement": "The methods agree on the sign. They span 169, or 21% of their mean size.", "its_share_of_the_vector": 0.5, "steepest_slope_r2SCAN_GPa": 6.78, "curve_r2SCAN": {"share_of_the_vector": [0.062, 0.125, 0.188, 0.25, 0.312, 0.375, 0.438, 0.5], "energy_mJ_per_m2": [18.1, 72.8, 165, 296, 460, 642, 797, 861], "restoring_stress_GPa": [1.34, 2.72, 4.14, 5.53, 6.57, 6.58, 4.47, 0.0], "expansion_along_the_normal_ang": [-0.01, -0.02, -0.03, -0.04, -0.05, -0.05, -0.04, -0.03], "gap_on_the_mesh_eV": [1.23, 1.18, 1.1, 1.0, 0.9, 0.8, 0.66, 0.46], "shortest_distance_across_the_plane_ang": ["In–As 2.61", "In–As 2.62", "In–As 2.65", "In–As 2.68", "In–As 2.74", "In–As 2.83", "In–As 2.97", "In–As 3.14"]}, "at_the_highest_point_r2SCAN": {"on_the_coarser_mesh_mJ_per_m2": 859, "nearest_inequivalent_atoms": [{"element": "In", "height_ang": -4.68, "neighbours_ang": "1 As at 2.617, 3 As at 2.625", "bader_charge_e": 0.82}, {"element": "As", "height_ang": -2.06, "neighbours_ang": "1 In at 2.617, 3 In at 2.659", "bader_charge_e": -0.77}, {"element": "In", "height_ang": -1.14, "neighbours_ang": "3 As at 2.659, 2 As at 3.141", "bader_charge_e": 0.88}, {"element": "As", "height_ang": 1.14, "neighbours_ang": "3 In at 2.684, 2 In at 3.141", "bader_charge_e": -0.91}, {"element": "In", "height_ang": 2.13, "neighbours_ang": "1 As at 2.605, 3 As at 2.684", "bader_charge_e": 0.8}, {"element": "As", "height_ang": 4.74, "neighbours_ang": "1 In at 2.605, 3 In at 2.622", "bader_charge_e": -0.83}], "cell_ang": [[4.32, 0.0, 0.0], [2.16, 3.741, 0.0], [-1.08, 1.871, 20.498]], "atoms_ang": ["As 2.160 1.247 1.321", "In 4.320 2.494 2.136", "As 4.320 2.494 4.742", "In 2.160 3.741 5.562", "As 2.160 3.741 8.180", "In 2.160 1.247 9.101", "As 1.080 3.118 11.381", "In 3.240 4.365 12.372", "As 3.240 4.365 14.977", "In 3.240 1.871 15.787", "As 3.240 1.871 18.395", "In 1.080 3.118 19.212"]}}, "free_path": {"highest_energy_mJ_per_m2": {"r2SCAN": 724, "HSE06": 765, "PBEsol": 593, "LDA": 620}, "agreement": "The methods agree on the sign. They span 172, or 25% of their mean size.", "its_share_of_the_vector": 0.5, "curve_r2SCAN": {"share_of_the_vector": [0.062, 0.125, 0.188, 0.25, 0.312, 0.375, 0.438, 0.5, 0.562, 0.625, 0.688, 0.75, 0.812, 0.875, 0.938], "energy_mJ_per_m2": [18.0, 71.8, 160, 280, 422, 566, 679, 724, 679, 566, 422, 280, 160, 71.8, 18.0], "restoring_stress_GPa": [1.34, 2.64, 3.87, 4.92, 5.45, 5.03, 3.13, 0.0, -3.13, -5.03, -5.45, -4.92, -3.87, -2.64, -1.34], "expansion_along_the_normal_ang": [-0.01, -0.02, -0.04, -0.06, -0.1, -0.14, -0.17, -0.17, -0.17, -0.14, -0.1, -0.06, -0.04, -0.02, -0.01], "move_to_the_side_ang": [-0.01, -0.05, -0.13, -0.21, -0.34, -0.48, -0.62, -0.66, -0.62, -0.48, -0.34, -0.21, -0.13, -0.05, -0.01], "gap_on_the_mesh_eV": [1.23, 1.18, 1.12, 1.03, 0.95, 0.9, 0.65, 0.38, 0.65, 0.9, 0.95, 1.03, 1.12, 1.18, 1.23], "shortest_distance_across_the_plane_ang": ["In–As 2.61", "In–As 2.62", "In–As 2.64", "In–As 2.68", "In–As 2.73", "In–As 2.81", "In–As 2.93", "In–As 3.10", "In–As 2.93", "In–As 2.81", "In–As 2.73", "In–As 2.68", "In–As 2.64", "In–As 2.62", "In–As 2.61"]}, "at_the_highest_point_r2SCAN": {"on_the_coarser_mesh_mJ_per_m2": 725, "nearest_inequivalent_atoms": [{"element": "In", "height_ang": -4.59, "neighbours_ang": "1 As at 2.612, 2 As at 2.623, 1 As at 2.633", "bader_charge_e": 0.83}, {"element": "As", "height_ang": -1.98, "neighbours_ang": "2 In at 2.611, 2 In at 2.675", "bader_charge_e": -0.78}, {"element": "In", "height_ang": -1.08, "neighbours_ang": "1 As at 2.609, 2 As at 2.675, 2 As at 3.098", "bader_charge_e": 0.89}, {"element": "As", "height_ang": 1.08, "neighbours_ang": "1 In at 2.636, 2 In at 2.717, 2 In at 3.098", "bader_charge_e": -0.93}, {"element": "In", "height_ang": 2.09, "neighbours_ang": "1 As at 2.602, 1 As at 2.636, 2 As at 2.717", "bader_charge_e": 0.81}, {"element": "As", "height_ang": 4.68, "neighbours_ang": "1 In at 2.602, 3 In at 2.623", "bader_charge_e": -0.83}], "cell_ang": [[4.32, 0.0, 0.0], [2.16, 3.741, 0.0], [-1.649, 1.542, 20.356]], "atoms_ang": ["As 2.346 1.355 1.391", "In 4.506 2.602 2.207", "As 4.547 2.625 4.812", "In 2.393 3.876 5.636", "As 2.192 3.760 8.238", "In 2.152 1.242 9.143", "As 0.623 2.854 11.302", "In 2.733 4.072 12.309", "As 2.871 4.151 14.906", "In 2.871 1.658 15.718", "As 2.864 1.653 18.325", "In 0.703 2.900 19.142"]}}, "perfect_crystal_r2SCAN": {"space_group": "F-43m (216)", "unstrained_cell_to_which_the_indices_refer": {"a_ang": 6.109, "b_ang": 6.109, "c_ang": 6.109, "alpha": 90.0, "beta": 90.0, "gamma": 90.0}, "bulk_modulus_at_fixed_shape_and_sites_GPa": 57, "unstrained_gap_eV": 0.09, "stress_xx_yy_zz_GPa_tension_positive": [-1.1, -1.1, -3.5], "atoms": [{"element": "As", "neighbours_ang": "1 In at 2.604, 3 In at 2.624", "bader_charge_e": -0.85}, {"element": "In", "neighbours_ang": "1 As at 2.604, 3 As at 2.624", "bader_charge_e": 0.85}]}, "notes_on_the_results": {"doubts": ["In HSE06 the DFT code warned of gap_may_close. That is a numerical caution on a cell with little or no gap, and not a finding."]}, "run_times": ["r²SCAN relaxation of the perfect crystal, in the DFT code (2 atoms): 10 s on 8 vCPUs (AMD EPYC).", "a search of paths of slip on the learned potential PET-MAD (8 atoms): 21 s on 16 vCPUs (Intel Xeon).", "r²SCAN single points of the perfect crystal, in the DFT code (12 atoms): 46 s on 8 vCPUs (Intel Xeon).", "r²SCAN relaxations and single points along a slip, in the DFT code, 3 runs (12 atoms): 83 to 536 s each on 16 vCPUs (AMD EPYC, Intel Xeon).", "HSE06 single points on r²SCAN's structures, in the DFT code (12 atoms): 190 s on 16 vCPUs (AMD EPYC).", "PBEsol search for the perfect crystal's volume, in the DFT code (2 atoms): 4 s on 8 vCPUs (AMD EPYC).", "PBEsol single points on r²SCAN's structures, in the DFT code (12 atoms): 73 s on 16 vCPUs (AMD EPYC 9755).", "LDA search for the perfect crystal's volume, in the DFT code (2 atoms): 4 s on 8 vCPUs (AMD EPYC).", "LDA single points on r²SCAN's structures, in the DFT code (12 atoms): 54 s on 16 vCPUs (Intel Xeon)."]}